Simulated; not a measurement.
{"property": "how strain changes a point defect's energies", "host": "wurtzite GaN", "formula": "GaN", "defect": "Ge on a site of Ga paired with a vacancy of Ga", "symbol": "Ge_Ga–v_Ga", "method": "Plane-wave PAW DFT, in a supercell of 300 sites with one k-point at Γ, Gaussian smearing of 0.01 eV and no symmetry, at 0 K and without vibrations, dispersion or spin–orbit coupling. Each charge starts from its own lowest site, structure and spin, which a search of many sites, rebonded shapes and random moves had found in r²SCAN and HSE06, without strain and with an older build. HSE06 relaxed the atoms to 0.005 eV/Å without strain, and to 0.01 at each strain of the series. DD-r²SCAN and r²SCAN each moved the atoms again, without strain. Each method has its own lattice and elastic constants, and its cutoff's middle is 510 eV in HSE06, 570 eV in DD-r²SCAN and 570 eV in r²SCAN. DD-r²SCAN is a dielectric-dependent global hybrid on r²SCAN, whose 18.4% of exact exchange is the inverse of r²SCAN's optical permittivity. G₀W₀ gives only the slope of the host's gap, on r²SCAN's orbitals and lattice and among 6×6×2 k-points, and warned that its gap or screening isn't converged. Each relaxed cell was searched for lower electronic states, with an open shell's net spin held. A strained one starts from the unstrained structure and magnetic order, so another form may come lower under strain. Dipoles come from the stress less the perfect supercell's, averaged over the defect's own symmetry. Charged formation energies have Kumagai and Oba's correction, with r²SCAN's static permittivity and its slope in the strain. Their dipoles take the band edge's own slope, in place of the program's estimated offset.", "known_error": "Against measurements, and as a share of their mean size, HSE06 missed the volumes of 12 dopants in Si, Ge, GaAs and diamond by 20% on average, the pressure shifts of 16 levels in Si, Ge, GaAs and InP by 19%, and the traceless dipoles of 6 defects in Si and diamond by 26%, with every clear sign right. Most of those levels' shifts are largely the band's own. No other host was checked, and so no oxide or nitride.", "definitions": "Strain and stress are positive in tension. The conventional cell's a lies along x and its b in the plane of x and y, and tensors are listed as xx, yy, zz, yz, xz and xy. The elastic dipole is minus the formation energy's slope in the strain, with the atoms' chemical potentials fixed. The relaxation volume is that energy's slope in the pressure, where 1 Å³ is 6.24 meV/GPa. It's the crystal's change of volume at a fixed number of sites. An atom's listed neighbours are only its nearest, and may leave out bonds that are over about a tenth longer. So these volumes and the series leave out the new site that a vacancy's atom may take elsewhere, which its formation volume and enthalpy would include. A charged defect's values depend on where its electrons go, and have the Fermi level tied to the valence band's top unless they name the conduction band. Where a strain splits either edge, dipoles and slopes take its mean, while the series takes the highest valence state and the lowest conduction one. Under biaxial strain the crystal is a film on the named plane with a free face, and under uniaxial stress a bar along the named direction with free sides, both by linear elasticity. Slopes are for the printed orientation under each equivalent plane or direction. The series takes at each sign the one that lowers the energy most, as if the defect could turn. Each charge is oriented and turned by itself, so the difference of two charges' printed slopes needn't be a level's. The values hold only for the printed form and its copies under the host's symmetry. Any form on an unlike site or along an unlike bond (basal instead of along c, or the reverse) wasn't strained, though it can lie close in energy and have slopes of the other sign.", "notes": ["By the search it can also take the charge +1, at which it wasn't strained."], "host_crystal": {"space_group": "P6_3mc", "a_b_c_Å": {"HSE06": [3.185, 3.185, 5.178], "DD-r²SCAN": [3.171, 3.171, 5.157], "r²SCAN": [3.184, 3.184, 5.184]}, "volume_per_atom_Å3": {"HSE06": 11.37, "DD-r²SCAN": 11.23, "r²SCAN": 11.38}, "bulk_modulus_GPa": {"HSE06": 199, "DD-r²SCAN": 209, "r²SCAN": 196}, "elastic_constants_in_HSE06_GPa": {"C11": 368, "C12": 134, "C13": 96, "C33": 402, "C44": 101, "C66": 117}, "band_gap_eV": {"HSE06": 3.22, "DD-r²SCAN": 3.81, "r²SCAN": 2.37}, "gap_under_pressure_meV_per_GPa": {"HSE06": 38.6, "DD-r²SCAN": 37.6, "r²SCAN": 35.7, "G₀W₀": 46.2}, "dipole_to_add_per_unit_charge_for_the_conduction_band_in_HSE06_eV": [5.9, 5.9, 11.2, 0.0, 0.0, 0.0]}, "states": [{"charge": 0, "net_spin_μB": 2, "structure_in_HSE06": {"point_group_within_0.04_Å": "1", "in_words": "One Ge has 4 N at 1.79 to 1.91 Å, and lies on a site of Ga, which in the perfect crystal has 4 neighbours at a mean 1.95 Å. A site of Ga, which in the perfect crystal has 4 neighbours at a mean 1.95 Å, is empty, with 4 N at 2.04 to 2.21 Å from its middle. The largest moments, in μB, are 0.74 on N, 0.73 on N and 0.10 on N.", "nearest_atoms_Å": ["Ge 1.58 -0.01 -0.01", "N 0.19 -0.96 -0.64", "N 1.61 1.78 -0.60", "N 1.62 0.01 1.89", "N 3.18 -0.87 -0.60", "N -1.60 1.95 -0.64", "N -1.59 0.02 2.22", "N -3.39 -1.03 -0.71"]}, "Bader_charges_and_volumes_in_HSE06": "Ge +2.12 e and 8.6 Å³; the perfect host's Ga +1.69 e and 9.1 Å³; the perfect host's N -1.69 e and 13.7 Å³", "elastic_dipole_eV": {"HSE06": [3.5, 2.3, 0.1, 0.4, 0.1, -1.6], "DD-r²SCAN": [3.2, 2.2, -0.1, 0.4, 0.1, -1.7], "r²SCAN": [2.8, 0.0, 0.1, 0.4, -1.0, -0.9]}, "relaxation_volume_Å3": {"HSE06": 1.6, "DD-r²SCAN": 1.4, "r²SCAN": 0.8}, "slopes_of_the_formation_energy": {"meV_per_%_of_biaxial_strain": {"(0 0 1)": {"HSE06": -57, "DD-r²SCAN": -55, "r²SCAN": -28}}, "meV_per_%_of_strain_under_uniaxial_stress": {"[1 0 0]": {"HSE06": -28, "DD-r²SCAN": -25, "r²SCAN": -27}, "[1 1 0]": {"HSE06": 3, "DD-r²SCAN": 4, "r²SCAN": 10}, "[0 1 0]": {"HSE06": -34, "DD-r²SCAN": -34, "r²SCAN": -10}}}}, {"charge": -1, "net_spin_μB": 1, "structure_in_HSE06": {"point_group_within_0.04_Å": "m", "in_words": "One Ge has 4 N at 1.79 to 1.91 Å, and lies on a site of Ga, which in the perfect crystal has 4 neighbours at a mean 1.95 Å. A site of Ga, which in the perfect crystal has 4 neighbours at a mean 1.95 Å, is empty, with 4 N at 2.09 to 2.22 Å from its middle. The largest moments, in μB, are 0.74 on N.", "nearest_atoms_Å": ["Ge 0.80 0.46 -1.27", "N 0.97 0.56 0.51", "N -0.73 -0.42 -1.94", "N 2.34 -0.44 -1.96", "N 0.79 2.24 -1.96", "N -0.80 -2.44 0.62", "N -2.51 0.53 0.62", "N -0.80 -0.46 3.50"]}, "Bader_charges_and_volumes_in_HSE06": "Ge +2.12 e and 8.6 Å³", "elastic_dipole_eV": {"HSE06": [2.2, 2.5, 0.8, -0.5, -0.8, -0.2], "DD-r²SCAN": [2.0, 2.2, 0.5, -0.5, -0.8, -0.2], "r²SCAN": [1.3, 1.6, -0.2, -0.6, -1.0, -0.3]}, "relaxation_volume_Å3": {"HSE06": 1.5, "DD-r²SCAN": 1.2, "r²SCAN": 0.7}, "relaxation_volume_with_the_Fermi_level_at_the_conduction_band_Å3": {"HSE06": -4.7, "DD-r²SCAN": -4.8, "r²SCAN": -5.0}, "slopes_of_the_formation_energy": {"meV_per_%_of_biaxial_strain": {"(0 0 1)": {"HSE06": -43, "DD-r²SCAN": -39, "r²SCAN": -29}}, "meV_per_%_of_strain_under_uniaxial_stress": {"[1 0 0], [1 1 0]": {"HSE06": -13, "DD-r²SCAN": -12, "r²SCAN": -8}, "[0 1 0]": {"HSE06": -18, "DD-r²SCAN": -17, "r²SCAN": -14}}}}, {"charge": -2, "net_spin_μB": 0, "structure_in_HSE06": {"point_group_within_0.1_Å": "m", "in_words": "One Ge has 4 N at 1.78 to 1.91 Å, and lies on a site of Ga, which in the perfect crystal has 4 neighbours at a mean 1.95 Å. A site of Ga, which in the perfect crystal has 4 neighbours at a mean 1.95 Å, is empty, with 4 N at 2.14 to 2.21 Å from its middle.", "nearest_atoms_Å": ["Ge 0.80 0.46 -1.28", "N 0.99 0.57 0.49", "N -0.73 -0.42 -1.95", "N 2.34 -0.44 -1.96", "N 0.79 2.24 -1.96", "N -0.80 -2.48 0.58", "N -2.55 0.55 0.58", "N -0.80 -0.46 3.45"]}, "Bader_charges_and_volumes_in_HSE06": "Ge +2.12 e and 8.6 Å³", "elastic_dipole_eV": {"HSE06": [1.5, 1.7, 5.4, -0.3, -0.5, -0.2], "DD-r²SCAN": [1.1, 1.3, 5.3, -0.3, -0.5, -0.2], "r²SCAN": [0.3, 0.5, 4.8, -0.3, -0.4, -0.2]}, "relaxation_volume_Å3": {"HSE06": 2.3, "DD-r²SCAN": 2.0, "r²SCAN": 1.5}, "relaxation_volume_with_the_Fermi_level_at_the_conduction_band_Å3": {"HSE06": -10.0, "DD-r²SCAN": -10.1, "r²SCAN": -9.9}, "slopes_of_the_formation_energy": {"meV_per_%_of_biaxial_strain": {"(0 0 1)": {"HSE06": -6, "DD-r²SCAN": 1, "r²SCAN": 14}}, "meV_per_%_of_strain_under_uniaxial_stress": {"[1 0 0], [1 1 0]": {"HSE06": -1, "DD-r²SCAN": 2, "r²SCAN": 6}, "[0 1 0]": {"HSE06": -5, "DD-r²SCAN": -2, "r²SCAN": 2}}}}], "levels": [{"transition": "(0/-1)", "notes": ["These charges' lowest forms are different centres, on unlike sites, along unlike axes or with their parts exchanged. So this level and its shifts hold only if the defect can move from one to the other."], "above_the_valence_band_eV": {"HSE06": 1.51, "DD-r²SCAN": 1.8, "r²SCAN": 1.07}, "growth_of_its_distance_from_the_valence_band_meV_per_GPa": {"HSE06": -1, "DD-r²SCAN": -1, "r²SCAN": 0}, "growth_of_its_distance_from_the_conduction_band_meV_per_GPa": {"HSE06": 39, "DD-r²SCAN": 39, "r²SCAN": 36}}, {"transition": "(-1/-2)", "above_the_valence_band_eV": {"HSE06": 1.9, "DD-r²SCAN": 2.2, "r²SCAN": 1.42}, "growth_of_its_distance_from_the_valence_band_meV_per_GPa": {"HSE06": 5, "DD-r²SCAN": 5, "r²SCAN": 5}, "growth_of_its_distance_from_the_conduction_band_meV_per_GPa": {"HSE06": 33, "DD-r²SCAN": 33, "r²SCAN": 31}}], "agreement_of_the_methods": "Each of the defect's volumes and slopes has 3 methods. Of the 16 that aren't close to zero, they differ on the sign of 1 (the biaxial slope for the charge -2 on (0 0 1)), and their range is a median 33% of the largest size. They agree on the order of the charges' volumes.", "series_in_HSE06": {"hydrostatic_pressure": {"volume_change_%": [-1.5, 0.0, 1.5], "pressure_GPa": [3.09, 0.0, -2.88], "band_gap_eV": [3.341, 3.225, 3.11], "charge_0": {"change_in_formation_energy_meV": [21, 0, -37], "mean_distance_from_Ge_to_its_4_nearest_N_Å": [1.865, 1.872, 1.88], "mean_distance_from_an_empty_site_of_Ga_to_its_neighbours_Å": [2.111, 2.145, 2.177]}, "charge_-1": {"change_in_formation_energy_meV": [19, 0, -35], "mean_distance_from_Ge_to_its_4_nearest_N_Å": [1.865, 1.873, 1.88], "mean_distance_from_an_empty_site_of_Ga_to_its_neighbours_Å": [2.111, 2.144, 2.177]}, "charge_-2": {"change_in_formation_energy_meV": [34, 0, -49], "mean_distance_from_Ge_to_its_4_nearest_N_Å": [1.864, 1.872, 1.88], "mean_distance_from_an_empty_site_of_Ga_to_its_neighbours_Å": [2.129, 2.162, 2.195]}, "(0/-1)_between_different_centres_above_the_valence_band_eV": [1.508, 1.511, 1.513], "(-1/-2)_above_the_valence_band_eV": [1.912, 1.897, 1.882]}, "biaxial_strain_on_(0 0 1)": {"strain_%": [-2.0, -1.0, 0.0, 1.0, 2.0], "stress_GPa": [-9.77, -4.71, 0.0, 4.37, 8.4], "volume_change_per_unit_strain": 1.52, "band_gap_eV": [3.321, 3.282, 3.225, 3.094, 2.944], "rise_of_the_valence_top_beyond_its_mean_slope_meV": [15, 4, 0, 62, 137], "charge_0": {"change_in_formation_energy_meV": [50, 41, 0, -71, -169], "mean_distance_from_Ge_to_its_4_nearest_N_Å": [1.859, 1.866, 1.872, 1.879, 1.886], "mean_distance_from_an_empty_site_of_Ga_to_its_neighbours_Å": [2.081, 2.113, 2.145, 2.176, 2.206]}, "charge_-1": {"change_in_formation_energy_meV": [18, 26, 0, -116, -269], "mean_distance_from_Ge_to_its_4_nearest_N_Å": [1.855, 1.864, 1.873, 1.882, 1.891], "mean_distance_from_an_empty_site_of_Ga_to_its_neighbours_Å": [2.089, 2.116, 2.144, 2.173, 2.202]}, "charge_-2": {"change_in_formation_energy_meV": [-82, -18, 0, -145, -345], "mean_distance_from_Ge_to_its_4_nearest_N_Å": [1.854, 1.863, 1.872, 1.881, 1.89], "mean_distance_from_an_empty_site_of_Ga_to_its_neighbours_Å": [2.09, 2.125, 2.162, 2.199, 2.239]}, "(0/-1)_between_different_centres_above_the_valence_band_eV": [1.479, 1.495, 1.511, 1.465, 1.41], "(-1/-2)_above_the_valence_band_eV": [1.796, 1.853, 1.897, 1.869, 1.821]}, "uniaxial_stress_along_[1 0 0]_unless_another_is_named": {"strain_%": [-1.0, 0.0, 1.0], "stress_GPa": [-3.15, 0.0, 3.02], "volume_change_per_unit_strain": 0.52, "band_gap_eV": [3.206, 3.225, 3.166], "rise_of_the_valence_top_beyond_its_mean_slope_meV": [39, 0, 36], "charge_0": {"direction": ["[1 1 0]", null, "[0 1 0]"], "change_in_formation_energy_meV": [-10, 0, -38], "mean_distance_from_Ge_to_its_4_nearest_N_Å": [1.869, 1.872, 1.875], "mean_distance_from_an_empty_site_of_Ga_to_its_neighbours_Å": [2.132, 2.145, 2.153]}, "charge_-1": {"direction": ["[1 0 0]", null, "[0 1 0]"], "change_in_formation_energy_meV": [-31, 0, -58], "mean_distance_from_Ge_to_its_4_nearest_N_Å": [1.87, 1.873, 1.876], "mean_distance_from_an_empty_site_of_Ga_to_its_neighbours_Å": [2.135, 2.144, 2.154]}, "charge_-2": {"direction": ["[1 0 0]", null, "[0 1 0]"], "change_in_formation_energy_meV": [-82, 0, -81], "mean_distance_from_Ge_to_its_4_nearest_N_Å": [1.869, 1.872, 1.875], "mean_distance_from_an_empty_site_of_Ga_to_its_neighbours_Å": [2.149, 2.162, 2.174]}, "(0/-1)_between_different_centres_above_the_valence_band_eV": [1.49, 1.511, 1.49], "(-1/-2)_above_the_valence_band_eV": [1.846, 1.897, 1.874]}}, "run_times": ["HSE06 relaxation and search for lower states of the perfect supercell, in the DFT code (300 atoms): 44 s on one H100.", "HSE06 relaxation and search for lower states, in the DFT code, 3 runs (299 atoms): 50 to 53 s each on one H100.", "HSE06 relaxations and searches for lower states under strain of the perfect supercell, in the DFT code, 5 runs (300 atoms): 83 to 145 s each on one H200.", "HSE06 relaxations and searches for lower states under strain, in the DFT code, 3 runs (299 atoms): 339 to 346 s each on one H100.", "DD-r²SCAN relaxation and search for lower states of the perfect supercell, in the DFT code (300 atoms): 58 s on one H200.", "DD-r²SCAN relaxation and search for lower states, in the DFT code, 3 runs (299 atoms): 67 to 89 s each on one H100.", "r²SCAN relaxation and search for lower states of the perfect supercell, in the DFT code (300 atoms): 103 s on 32 vCPUs (AMD EPYC).", "r²SCAN relaxation and search for lower states, in the DFT code, 3 runs (299 atoms): 88 to 748 s each on 32 vCPUs (AMD EPYC, Intel Xeon)."]}